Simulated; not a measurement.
{"series": "Competing phases: perovskite AZrO₃ with 6 Ca for A in 8 formula units, with its cations in a quasi-random order, stress-free", "what_changes": "A", "about": "These values are gathered from the members' own records, and the series may have further members that aren't given here. A pair of members is compared in the methods that have both. The methods disagree on it if two put it in opposite orders, each by more than any stated margin, and it's otherwise too close to tell if one is within that margin. Signs are counted likewise. A percentage is null where the mean size is within the margin. Agreement between methods doesn't show that they're right.", "quantities": [{"quantity": "its energy over the compounds into which it could split, in meV per formula unit", "methods_and_checks": ["DFT in VASP at 0 K, in small ordered cells, from structures that the learned potential PET-MAD proposed. Each functional has its own relaxations, but for HSE06, which is on the r²SCAN+rVV10 structures. For such cells it has no check against measurements. A doped cell is one arrangement in one shape of cell, either of which can decide the sign of a change."], "members": [{"member": "Ba", "note": "As the cell repeats, its remaining Ba atoms form endless rows of sites under 4 Å apart. ", "r²SCAN+rVV10": 140.6, "PBEsol": 119.1, "LDA": 129.6, "HSE06": 128.9}, {"member": "Sr", "note": "As the cell repeats, its remaining Sr atoms form endless rows of sites under 4 Å apart.", "r²SCAN+rVV10": 38.1, "PBEsol": 32.7, "LDA": 35.0, "HSE06": 34.7}], "agreement": {"margin": 1.5, "all methods": {"on_each_member's_sign": {"agree": 2, "disagree": 0}, "on_each_pair's_order": {"agree": 1, "disagree": 0}}, "PBEsol against r²SCAN+rVV10": {"on_each_member's_sign": {"agree": 2, "disagree": 0}, "on_each_pair's_order": {"agree": 1, "disagree": 0}, "mean_difference": -13.4, "mean_absolute_difference_as_percent_of_the_mean_size": 15.1, "mean_absolute_difference_in_changes_between_members_as_percent_of_their_mean_size": 15.7}, "LDA against r²SCAN+rVV10": {"on_each_member's_sign": {"agree": 2, "disagree": 0}, "on_each_pair's_order": {"agree": 1, "disagree": 0}, "mean_difference": -7.05, "mean_absolute_difference_as_percent_of_the_mean_size": 7.9, "mean_absolute_difference_in_changes_between_members_as_percent_of_their_mean_size": 7.7}, "HSE06 against r²SCAN+rVV10": {"on_each_member's_sign": {"agree": 2, "disagree": 0}, "on_each_pair's_order": {"agree": 1, "disagree": 0}, "mean_difference": -7.55, "mean_absolute_difference_as_percent_of_the_mean_size": 8.4, "mean_absolute_difference_in_changes_between_members_as_percent_of_their_mean_size": 8.1}}}]}